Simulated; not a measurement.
{"reaction": "SiCl(CH3)3 + cyclo[OSiH2OSiH2OSiH2OSiH2] → Si(CH3)3(OSiH2OSiH2OSiH2OSiH2Cl)", "site": "cyclo[OSiH2OSiH2OSiH2OSiH2] stands for a siloxane ring of four Si. The surface is silica.", "what": "Exchange, which opens the ring. It breaks Si–Cl and Si–O, and makes Si–O and Si–Cl.", "about": "In area-selective deposition, unwanted growth often starts at a few sites or flaws of the surface that should stay bare. This is one first reaction at such a site, of a precursor, a fragment of one, an inhibitor, a co-reactant or a by-product. The second reactant is a small molecule that stands for one site of a surface, and its other groups only cap the bonds that would go on into the solid. It's free in the gas, so it lacks the solid's stiffness, crowding and neighbouring sites, and a cap that bends round and binds can set a value or a trend. Each molecule is taken as a monomer, though some dimerise, as many of Al's do. The entropies and rates are those of two free molecules, so they don't give a chance of sticking to a surface. The reaction was listed by rule, so the same pair may react faster in another way, and its molecules may never have been made. A complex may be held by a cap, and needn't be the lowest. Formulas show which atoms were joined at the start, and no multiple bonds.", "method": {"program": "PySCF 2.15.1, in Gaussian basis sets with density fitting. Elements beyond Kr have scalar-relativistic core potentials, and lighter ones no relativity.", "search": "The learned potential OrbMol-v2 searched each molecule's shapes, conformers and spins. It sought the path from random guesses with the bonds half made, and by drawing the free molecules together, and followed each saddle down on both sides. Isomers of one complex are taken to interconvert freely.", "structures": "The lowest few forms of each molecule and the lowest path's saddles were relaxed in ωB97X-D3(BJ), in def2-TZVP with def2-SVP on C and H. So were that path's intermediates, and the reactants' complex and the deepest one where the potential binds them by over 34 kJ/mol, in one whole spin. That functional also gave the harmonic vibrations (by finite differences), the dipoles, the Mayer bond orders and the Hirshfeld charges, whose free atoms are spherical, spin-restricted Hartree–Fock ones.", "energies": "Single points on those structures in def2-TZVPD, with no counterpoise correction. ωB97M-V is the main method, and each molecule has the spin that is lowest in it. Open shells are unrestricted, and so is a singlet saddle, pair's complex or molecule with a partly filled d shell, where ωB97X-D3(BJ) finds that lower. Those states were tested for stability only in that functional, from which the others start. The d⁰ molecules of Cr, Ru and Os were tested too, unless a doubt says otherwise, but are taken as open shells only where all four functionals prefer that by 8 kJ/mol or more, since exact exchange favours it. Other singlet molecules are restricted and untested. r²SCAN has no exact exchange, and usually puts barriers too low. Spin–orbit coupling is left out, but for the levels of free O, OH and halogen atoms, which are from separate first-order PBE0 runs in our DFT code.", "thermal_terms": "Ideal gases at 1 bar, of rigid rotors with unscaled harmonic vibrations, each in one conformer. The entropy of modes under about 100 cm⁻¹ is damped by Grimme's formula. All the methods share these terms.", "rates": "Transition-state theory from the free reactants over each saddle, with Eckart's tunnelling. That is in series with their meeting, as hard spheres 5 Å across, and with the products' parting, by detailed balance with such a meeting (or for a single product, with its falling apart at kT/h). They're forward rates, in the limit of high pressure, with any complex in a steady state. An error of 10 kJ/mol changes one eightfold at 300 °C. The shared entropies' error can be tenfold too, and isn't in the spread."}, "known_errors": ["Against measurements on small molecules, ωB97M-V missed three of our five marks. Its reaction enthalpies are off by 7 kJ/mol on average (8%) in 27 cases with no transition metal, which passed, and by 20 (24%) in 14 with one, which missed. Its 16 rates of abstraction are off threefold on average, which passed. Its 12 other rates are off twentyfold, and their changes between like cases by 106%, which missed. The worst are its only two of transition metals: Ti(NMe2)4 with NH3 is ten million times too slow, for no known reason, and Fe(CO)4 with H2, which changes spin, 20,000 times too fast. Its 20 activation energies are off by 7 kJ/mol (42%), which missed. In that order CCSD(T), which lacks that Ti case, is off by 6%, 16%, elevenfold, eightfold and 21%. Four more cases have no calculated rate. Nearly all the rates are of silanes and germanes, and none is of Mo, W, Ru, Rh or Ir, nor of an exchange between centres, a silylation, an addition to an oxo or a transfer of O.", "In 47 random cases with a rate, most of them small, a separate search from other random starts gave one over ten times higher in 1 (2%), by 300,000 times, and over ten times lower in 2.", "DFT refines only the potential's lowest saddle for a stage, unless that fails. ", "No site's model was checked against a measurement on a surface. So a small difference between two sites may be chance."], "molecules": {"SiCl(CH3)3": {"spin": "singlet", "reacting_bonds": ["Si–Cl 2.08 Å, order 1.09"], "charges_e": ["Si +0.39"], "dipole_D": 2.32, "symmetry_number": 3}, "cyclo[OSiH2OSiH2OSiH2OSiH2]": {"spin": "singlet", "reacting_bonds": ["Si–O 1.63 Å, order 1.12"], "charges_e": ["Si +0.50"], "dipole_D": 0.0, "symmetry_number": 4}, "Si(CH3)3(OSiH2OSiH2OSiH2OSiH2Cl)": {"spin": "singlet", "reacting_bonds": ["Si–O 1.67 Å, order 1.01", "Si–Cl 2.06 Å, order 1.11"], "charges_e": ["Si +0.45", "Si +0.43"], "dipole_D": 1.73, "symmetry_number": 1}}, "the_parted_bond_in_the_product": "Si–Cl 5.09 Å, order 0.00", "reaction_enthalpy_at_298_K_kJ_mol": {"ωB97M-V": -9.0, "PW6B95-D3(BJ)": -11.9, "PBE0-D3(BJ)": -9.9, "r²SCAN-D4": -6.7, "range": "5.2 kJ/mol, 55% of their mean size", "signs": "agree"}, "of_which_zero_point_kJ_mol": 2.8, "reaction_entropy_at_298_K_J_mol_K": -157.7, "ωB97M-V_reaction_free_energy_at_1_bar_kJ_mol": {"100 °C": 51.0, "200 °C": 68.5, "300 °C": 85.9, "400 °C": 103.3}, "paths": [{"whole_spin": "singlet", "tries": 128, "path": "The lowest found. A lower one may exist.", "stages": [{"saddle_between": "the reactants' complex and the product, by descents on the potential, whose saddle is like this one", "imaginary_mode_cm-1": "102i", "enthalpy_over_the_free_reactants_at_298_K_kJ_mol": {"ωB97M-V": 127.9, "PW6B95-D3(BJ)": 123.3, "PBE0-D3(BJ)": 133.9, "r²SCAN-D4": 138.8, "range": "15.5 kJ/mol, 12% of their mean size", "signs": "agree"}, "of_which_zero_point_kJ_mol": 8.0, "entropy_at_298_K_J_mol_K": -207.3, "parting": ["Si–Cl 2.47 Å, order 0.57", "Si–O 1.71 Å, order 0.84"], "forming": ["Si–O 1.97 Å, order 0.49", "Si–Cl 3.00 Å, order 0.14"], "charge_on_the_first_reactants_atoms_e": -0.08, "structure_Å": "C 0.00 0.00 0.00; H 0.31 -0.01 -1.05; H 0.29 -0.97 0.43; H 0.54 0.79 0.55; Si -1.84 0.28 0.16; C -2.68 1.50 -0.98; H -3.73 1.23 -1.18; H -2.17 1.51 -1.95; H -2.66 2.51 -0.53; C -1.92 1.06 1.88; H -1.31 1.98 1.87; H -2.93 1.35 2.20; H -1.50 0.40 2.65; Cl -2.04 -1.42 -1.63; O -5.30 -0.80 -0.81; Si -4.80 -0.68 0.71; H -5.44 -1.68 1.58; H -4.96 0.70 1.18; O -3.14 -1.03 0.85; Si -2.64 -2.66 1.03; H -1.18 -2.70 0.87; H -3.02 -2.95 2.43; O -3.52 -3.64 0.11; Si -3.81 -4.12 -1.44; H -2.56 -4.28 -2.20; H -4.51 -5.42 -1.32; O -4.85 -3.10 -2.15; Si -5.34 -1.55 -2.28; H -4.54 -0.78 -3.24; H -6.77 -1.58 -2.67"}]}], "rates": {"°C": [100, 200, 300, 400], "log10_rate_constant_cm3_per_molecule_and_s": {"ωB97M-V": [-35.1, -31.1, -28.4, -26.5], "PW6B95-D3(BJ)": [-34.4, -30.5, -28.0, -26.1], "PBE0-D3(BJ)": [-35.9, -31.7, -28.9, -26.9], "r²SCAN-D4": [-36.6, -32.3, -29.4, -27.3], "range": [2.2, 1.8, 1.4, 1.2]}, "ωB97M-V_log10_chance_per_collision": [-25.5, -21.5, -18.9, -17.0], "ωB97M-V_limited_at_300_°C_by": "a saddle", "ωB97M-V_tunnelling_factor_at_the_highest_saddle": [1.0, 1.0, 1.0, 1.0]}, "run_times": ["search over shapes, conformers and spins, with the learned potential OrbMol-v2, 2 runs (14 to 16 atoms): 26 to 29 s each on 4 vCPUs (AMD EPYC, Intel Xeon).", "ωB97X-D3(BJ) relaxations and vibrations, and single points in four functionals, in PySCF (14 atoms): 279 s on 8 vCPUs (Intel Xeon).", "ωB97X-D3(BJ) relaxations and vibrations, and single points in four functionals, in PySCF (16 atoms): 630 s on 16 vCPUs (AMD EPYC).", "search over shapes, conformers and spins, with the learned potential OrbMol-v2 (30 atoms): 238 s on 16 vCPUs (AMD EPYC).", "ωB97X-D3(BJ) relaxations and vibrations, and single points in four functionals, in PySCF (30 atoms): 4,004 s on 32 vCPUs (AMD EPYC).", "search for a reaction's path, with the learned potential OrbMol-v2, 2 runs (30 atoms): 732 to 946 s each on 16 vCPUs (Intel Xeon).", "ωB97X-D3(BJ) saddle search and vibrations, and single points in four functionals, in PySCF (30 atoms): 2,608 s on 32 vCPUs (AMD EPYC)."]}